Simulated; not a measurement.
{"material": "A monolayer of AgGaP₂S₆, of CuInP₂S₆'s type, with 180° walls", "method": "Plane-wave PAW DFT in VASP, with static nuclei and no spin or spin–orbit coupling, for a free-standing layer. The layer's type of structure is assumed, and it may never have been made in that form. The FFT grids are set by hand, so that compared runs share them, and VASP warns wherever one is under its accurate size.", "definitions": "The cell is hexagonal, with 10 atoms. The polar shift is the height of the mobile ion (Cu or Ag) over the middle of the chalcogens' two planes.", "known_errors": ["These walls weren't checked against measurements. Their energy follows the depth of the polar well, which differs widely between the methods."], "notes_on_the_results": {"doubts": ["No result for r²SCAN+rVV10: The layer has no polar well, and so no wall.", "No result for PBEsol: The layer has no polar well, and so no wall.", "No result for LDA: The layer has no polar well, and so no wall."]}, "run_times": ["r²SCAN+rVV10 relaxation in VASP, 5 runs (10 atoms): 131 to 1,855 s each on 16 vCPUs (AMD EPYC, Intel Xeon).", "PBEsol relaxation in VASP, 3 runs (10 atoms): 66 to 1,838 s each on 8 vCPUs (Intel Xeon).", "LDA relaxation in VASP, 2 runs (10 atoms): 57 to 1,459 s each on 8 vCPUs (AMD EPYC, Intel Xeon)."]}